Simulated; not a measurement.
{"material": "P4₂/mbc SeO₂(100) on P3₁21 GaPO₄(0001)", "family": "junctions of semiconductors and insulators", "design": {"substrate": "GaPO4", "film": "SeO2", "fit": 1}, "method": "One abrupt interface between two stoichiometric slabs in vacuum, at 0 K, with the film strained to the substrate. Indices are on the axes of each space group's standard setting. Each crystal was relaxed beforehand in r²SCAN+rVV10 in VASP. The learned potential PET-MAD ranked its faces and endings, and with D3 chose the arrangement, and but for magnetic metals and some other magnets set the film's thinning and inner displacements and each slab's far face, which DFT holds as they are. r²SCAN+rVV10 in our DFT code (PAW, 480 eV, dipole correction) relaxed up to 6 Å on each side of the interface, and the same atoms of each slab alone, for up to three pairs of endings. The values are those of the pair with the highest work of separation less the cost of its two cuts, which is the potential's less what the bare slabs gain in DFT. Band edges are those of the unstrained bulk crystals in HSE06, plus any spin–orbit shift from r²SCAN in VASP, lined up by the atoms' potentials in each slab's middle, and followed to the interface along any field there.", "check_against_measurements": {"summary": "The valence offsets were compared with published measurements on 103 pairs, whatever face was measured, and the conduction offsets on 40, many of them derived from measured gaps. They were 0.91 and 0.93 eV off (root mean square). Half of the valence offsets were within 0.38 eV, but 19 missed by over 1 eV, and the worst by 3.9 eV. Sorted afterwards, those with a face that is said to be made neutral by a partly filled plane, or with a warning of a field, did no better than predicting no change, and those with a gap of over 6 eV were about 1.2 eV off. The work and the dipole are unchecked. About a fifth of the library was added after this comparison: most of its magnets, ordered alloys and semimetals, every crystal of over 24 atoms, and those with Pr, Nd or a noble gas.", "properties": {"valence offset": {"bar": "missed, with a mean error in a change of 0.92 eV, against a bar of 0.35 and 1.76 for predicting no change", "least_change_taken_as_resolved": "0.95 eV"}, "conduction offset": {"bar": "missed, with a mean error in a change of 0.70 eV, against a bar of 0.35 and 1.42 for predicting no change", "least_change_taken_as_resolved": "0.95 eV"}}}, "warnings": ["Nothing tests how far the two crystals would react in time, or whether this interface could be grown. Other faces, endings or oxygen contents can give very different values."], "caution": "Some of these results are doubtful; see the notes after them.", "substrate": {"formula": "GaPO4", "space_group": "P3_121", "lattice_lengths_A": [4.842, 4.842, 11.032], "face": "(0001)", "cells_in_the_ending": 2, "outer_planes_before_relaxing": "Ga, O₂ at 0.6 Å, O₂ at 1.4 Å, P₂ at 1.8 Å", "on_the_relaxed_bare_face": "each element's outermost atom lies at a depth of 0.0 Å for O, 1.3 Å for Ga and 1.3 Å for P", "hse06_gap_eV": 6.71, "r2scan_rvv10_gap_without_spin_orbit_coupling_eV": 5.38, "spin_orbit_coupling_included": true, "bare_ionisation_energy_eV": 10.74, "bare_electron_affinity_eV": 4.02}, "film": {"formula": "SeO2", "space_group": "P4_2/mbc", "lattice_lengths_A": [8.244, 8.244, 5.059], "face": "(100)", "cells_in_the_ending": 1, "outer_planes_before_relaxing": "O, SeO₂ at 1.6 Å, SeO at 2.1 Å, SeO at 3.1 Å", "on_the_relaxed_bare_face": "each element's outermost atom lies at a depth of 0.0 Å for O and 1.6 Å for Se", "note": "The lattice lengths are the unstrained crystal's, and the bare levels the strained film's.", "hse06_gap_eV": 5.02, "r2scan_rvv10_gap_without_spin_orbit_coupling_eV": 4.0, "spin_orbit_coupling_included": true, "bare_ionisation_energy_eV": 9.21, "bare_electron_affinity_eV": 4.19}, "fit": "1 cell of SeO₂(100) on 2 of GaPO₄(0001), with [001] along [1-210], in 40.6 Å² and 132 atoms; the film is strained by +1.7% and −4.3% in the plane and +2.1% along its normal", "values": {"valence_offset_eV": -1.03, "conduction_offset_eV": -2.72, "work_of_separation_J_per_m2": 0.86, "shortest_distance_across_A": 1.88, "interface_dipole_eV": -2.55, "alignment": "staggered (type II), with the lower conduction edge in SeO₂ and the higher valence edge in GaPO₄"}, "standard_errors": {}, "definitions": {"valence_offset_eV": "The film's valence edge less the substrate's.", "conduction_offset_eV": "The film's conduction edge less the substrate's.", "work_of_separation_J_per_m2": "The energy to part the interface into two relaxed slabs, with the film still strained.", "shortest_distance_across_A": "The shortest distance between an atom of the substrate and one of the film.", "interface_dipole_eV": "How far joining raises the film's levels against the substrate's, from where a common vacuum level puts them."}, "search": ["the learned potential PET-MAD, with D3's dispersion, relaxed 32 placings, and has a work of separation of 0.88 J/m² for this one", "GaPO₄(0001) is made neutral by a partly filled outer plane, and ends, before relaxing and in 2 cells of its face, in Ga, O₂ at 0.6 Å, O₂ at 1.4 Å, P₂ at 1.8 Å", "SeO₂ ends, before relaxing and in one cell of its face, in O, SeO₂ at 1.6 Å, SeO at 2.1 Å, SeO at 3.1 Å"], "other_endings": [], "bonding": "shortest distance across 1.88 Å (O–Ga, the film's atom first); contacts within 1.17 times their covalent radii and 0.7 Å of both atoms' shortest: O–Ga 2.5 per nm² at 1.88 Å", "structure": {"cell_A": [[2.421, 4.194, 0.0], [-7.264, 4.194, 0.0], [0.0, 0.0, 57.6]], "symbols": "Ga O O O O P P O O O O Ga Ga O O O O P P O O O O Ga Ga O O O O P P O O O O Ga Ga O O O O P P O O O O Ga Ga O O O O P P O O O O Ga Ga O O O O P P O O O O Ga O Se O O O Se Se O O O Se O O Se O O O Se Se O O O Se O O Se O O O Se Se O O O Se O O Se O O O Se Se O O O Se O O Se O O O Se Se O O O Se O", "substrate_atoms": 72, "positions_from_the_learned_potential_A": [[-5.22, 7.28, 7.99], [-1.46, 2.1, 6.72], [-3.89, 6.53, 6.98], [0.73, 1.83, 8.01], [-1.66, 5.71, 8.09], [-0.84, 1.95, 8.02], [-3.11, 5.87, 8.18], [1.21, 4.62, 8.66], [-3.9, 4.63, 8.65], [-1.22, 2.87, 9.21], [-3.68, 7.02, 9.28], [-0.25, 4.25, 9.9], [-5.02, 4.18, 9.99], [-1.23, 5.54, 10.68], [-6.05, 5.52, 10.68], [0.74, 3.64, 11.38], [-4.1, 3.66, 11.47], [1.33, 2.3, 11.86], [-3.51, 2.3, 11.86], [-2.05, 2.5, 12.26], [-4.47, 6.69, 12.26], [0.6, 1.7, 13.07], [-1.82, 5.9, 13.07], [-1.1, 1.9, 13.7], [-3.52, 6.09, 13.7], [0.65, 4.53, 14.33], [-4.19, 4.53, 14.33], [-1.14, 3.02, 15.15], [-3.56, 7.21, 15.15], [-0.24, 4.19, 15.54], [-5.08, 4.19, 15.54], [-1.14, 5.37, 15.93], [-5.98, 5.37, 15.93], [0.65, 3.86, 16.75], [-4.19, 3.86, 16.75], [1.33, 2.3, 17.38], [-3.52, 2.3, 17.38], [-1.82, 2.49, 18.01], [-4.24, 6.69, 18.01], [0.37, 1.7, 18.82], [-2.05, 5.89, 18.82], [-1.09, 1.89, 19.22], [-3.51, 6.09, 19.22], [0.76, 4.72, 19.61], [-4.08, 4.72, 19.61], [-1.25, 2.82, 20.42], [-3.67, 7.02, 20.42], [-0.23, 4.19, 21.06], [-5.07, 4.19, 21.06], [-1.25, 5.56, 21.69], [-6.09, 5.56, 21.69], [0.76, 3.67, 22.5], [-4.08, 3.67, 22.5], [1.26, 2.29, 22.89], [-3.55, 2.27, 22.96], [-2.15, 2.39, 23.56], [-4.54, 6.7, 23.28], [0.44, 1.7, 24.01], [-2.0, 5.83, 24.07], [-1.02, 1.74, 25.08], [-3.68, 5.99, 24.7], [0.36, 4.49, 25.59], [-4.62, 4.5, 25.17], [-1.61, 3.19, 26.35], [-3.87, 7.11, 26.11], [-0.5, 4.3, 26.85], [-5.67, 4.32, 26.33], [-1.41, 5.56, 27.03], [0.52, 1.18, 26.48], [0.21, 3.88, 28.08], [-4.72, 4.19, 27.58], [-3.3, 3.08, 27.34], [0.55, 1.64, 50.88], [0.32, 1.67, 49.3], [-1.44, 1.21, 49.17], [-0.37, 3.37, 49.01], [-4.46, 7.37, 48.86], [-3.12, 6.5, 48.56], [0.42, 4.39, 47.84], [-0.93, 5.23, 47.39], [-3.9, 5.26, 47.6], [-4.91, 3.14, 47.09], [-3.17, 3.62, 47.12], [-0.44, 2.09, 46.47], [-2.99, 3.75, 45.51], [-0.18, 2.02, 44.87], [-6.82, 4.52, 44.73], [-5.73, 6.69, 44.85], [-0.13, 4.69, 44.55], [-1.46, 5.58, 44.22], [-5.09, 7.67, 43.47], [-3.76, 6.79, 43.14], [-2.1, 4.57, 42.87], [-3.22, 2.41, 42.91], [-3.82, 4.11, 42.84], [0.64, 1.55, 42.26], [-4.03, 4.23, 41.21], [0.43, 1.67, 40.64], [-1.28, 1.22, 40.6], [-0.16, 3.37, 40.56], [-4.49, 7.4, 40.32], [-3.16, 6.5, 40.0], [0.48, 4.41, 39.25], [-0.85, 5.3, 38.93], [-3.8, 5.47, 38.69], [-4.92, 3.32, 38.66], [-3.21, 3.77, 38.61], [-0.4, 2.14, 38.06], [-3.0, 3.65, 36.99], [-0.19, 2.02, 36.44], [-6.87, 4.51, 36.36], [-5.74, 6.66, 36.39], [-0.13, 4.69, 36.13], [-1.46, 5.58, 35.8], [-5.09, 7.67, 35.05], [-3.72, 6.85, 34.71], [-2.11, 4.61, 34.41], [-3.2, 2.43, 34.52], [-3.81, 4.12, 34.46], [0.66, 1.72, 33.69], [-4.12, 4.21, 32.85], [0.57, 1.38, 32.1], [-1.13, 0.83, 32.12], [-0.11, 2.92, 31.31], [-4.49, 7.06, 31.73], [-3.06, 6.29, 31.59], [0.63, 4.32, 30.52], [-0.75, 5.19, 30.57], [-3.48, 5.2, 30.24], [-4.77, 3.17, 30.34], [-3.03, 3.5, 30.5], [-2.44, 3.17, 28.99]], "relaxed_positions_A": [[-5.22, 7.28, 7.99], [-1.46, 2.1, 6.72], [-3.89, 6.53, 6.98], [0.73, 1.83, 8.01], [-1.66, 5.71, 8.09], [-0.84, 1.95, 8.02], [-3.11, 5.87, 8.18], [1.21, 4.62, 8.66], [-3.9, 4.63, 8.65], [-1.22, 2.87, 9.21], [-3.68, 7.02, 9.28], [-0.25, 4.25, 9.9], [-5.02, 4.18, 9.99], [-1.23, 5.54, 10.68], [-6.05, 5.52, 10.68], [0.74, 3.64, 11.38], [-4.1, 3.66, 11.47], [1.33, 2.3, 11.86], [-3.51, 2.3, 11.86], [-2.05, 2.5, 12.26], [-4.47, 6.69, 12.26], [0.6, 1.7, 13.07], [-1.82, 5.9, 13.07], [-1.1, 1.9, 13.7], [-3.52, 6.09, 13.7], [0.65, 4.53, 14.33], [-4.19, 4.53, 14.33], [-1.14, 3.02, 15.15], [-3.56, 7.21, 15.15], [-0.24, 4.19, 15.54], [-5.08, 4.19, 15.54], [-1.14, 5.37, 15.93], [-5.98, 5.37, 15.93], [0.65, 3.86, 16.75], [-4.19, 3.86, 16.75], [1.33, 2.3, 17.38], [-3.52, 2.3, 17.38], [-1.82, 2.49, 18.01], [-4.24, 6.69, 18.01], [0.37, 1.7, 18.82], [-2.05, 5.89, 18.82], [-1.09, 1.89, 19.22], [-3.51, 6.09, 19.22], [0.76, 4.72, 19.61], [-4.08, 4.72, 19.61], [-1.25, 2.82, 20.42], [-3.67, 7.02, 20.42], [-0.23, 4.19, 21.06], [-5.07, 4.19, 21.06], [-1.25, 5.56, 21.69], [-6.09, 5.56, 21.69], [0.76, 3.67, 22.5], [-4.08, 3.67, 22.5], [1.28, 2.3, 22.88], [-3.55, 2.27, 22.95], [-2.13, 2.4, 23.53], [-4.52, 6.71, 23.27], [0.49, 1.7, 24.04], [-1.97, 5.85, 24.09], [-1.04, 1.77, 24.99], [-3.66, 6.0, 24.69], [0.43, 4.49, 25.58], [-4.53, 4.49, 25.25], [-1.58, 3.21, 26.3], [-3.85, 7.14, 26.1], [-0.47, 4.31, 26.81], [-5.65, 4.33, 26.36], [-1.36, 5.57, 27.01], [0.57, 1.2, 26.51], [0.22, 3.86, 28.05], [-4.72, 4.17, 27.62], [-3.29, 3.12, 27.22], [0.54, 1.61, 50.69], [0.32, 1.65, 49.11], [-1.44, 1.18, 48.98], [-0.37, 3.34, 48.82], [-4.46, 7.35, 48.67], [-3.13, 6.48, 48.37], [0.42, 4.36, 47.65], [-0.94, 5.21, 47.2], [-3.9, 5.23, 47.41], [-4.92, 3.11, 46.9], [-3.18, 3.59, 46.93], [-0.45, 2.07, 46.28], [-3.0, 3.72, 45.32], [-0.19, 1.99, 44.68], [-6.82, 4.49, 44.54], [-5.74, 6.67, 44.66], [-0.14, 4.66, 44.36], [-1.46, 5.55, 44.03], [-5.1, 7.65, 43.28], [-3.77, 6.77, 42.94], [-2.11, 4.54, 42.68], [-3.23, 2.39, 42.72], [-3.82, 4.09, 42.64], [0.64, 1.53, 42.07], [-4.04, 4.2, 41.02], [0.43, 1.65, 40.45], [-1.29, 1.2, 40.41], [-0.17, 3.35, 40.37], [-4.5, 7.37, 40.13], [-3.17, 6.48, 39.81], [0.47, 4.38, 39.06], [-0.86, 5.27, 38.74], [-3.8, 5.45, 38.5], [-4.93, 3.3, 38.47], [-3.21, 3.74, 38.42], [-0.41, 2.11, 37.87], [-3.0, 3.63, 36.8], [-0.2, 1.99, 36.25], [-6.87, 4.49, 36.17], [-5.74, 6.63, 36.2], [-0.14, 4.66, 35.94], [-1.46, 5.55, 35.61], [-5.1, 7.65, 34.86], [-3.72, 6.82, 34.56], [-2.13, 4.58, 34.25], [-3.22, 2.42, 34.36], [-3.85, 4.12, 34.32], [0.68, 1.73, 33.53], [-4.17, 4.22, 32.72], [0.56, 1.4, 31.93], [-1.1, 0.84, 31.97], [-0.1, 2.93, 31.13], [-4.48, 7.09, 31.64], [-3.06, 6.32, 31.48], [0.64, 4.33, 30.32], [-0.72, 5.22, 30.4], [-3.48, 5.22, 30.14], [-4.76, 3.18, 30.23], [-3.02, 3.52, 30.39], [-2.42, 3.2, 28.89]], "largest_force_eV_per_A": 0.093}, "notes_on_the_results": {"warnings": ["GaPO₄'s bare levels, and so the dipole, are those of its partly filled plane, and may be far from a real surface's. So may the line-up, where the crystals hardly bond.", "The joined cell has rearranged, moving an atom of Ga in GaPO₄ by 1.5 Å, and another search could end elsewhere.", "Alone, the slab of GaPO₄ has rearranged, moving an atom of Ga by 1.9 Å, much as in the joined cell. Its bare levels are that slab's, and the work is measured against it."]}, "run_times": ["structure search with the learned potential PET-MAD and D3 (132 atoms): 627 s on 16 vCPUs (AMD EPYC).", "r²SCAN+rVV10 potentials and edges of a bulk crystal in our DFT code, 2 runs (18 to 24 atoms): 6 to 11 s each on 16 vCPUs (AMD EPYC).", "HSE06 band edges of a bulk crystal in our DFT code, 2 runs (18 to 24 atoms): 14 to 16 s each on 16 vCPUs (AMD EPYC).", "r²SCAN+rVV10 relaxation of a slab in our DFT code, 3 runs (60 to 132 atoms): 39 to 593 s each on 16 vCPUs (AMD EPYC).", "r²SCAN+rVV10 single point of a slab in our DFT code, 3 runs (60 to 132 atoms): 40 to 415 s each on 16 vCPUs (AMD EPYC, Intel Xeon)."]}